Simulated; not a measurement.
{"step": "NHNH* → NHN* + H*", "face": "Ru(10-15)", "method": "r²SCAN+rVV10 single points in two plane-wave PAW programs, our DFT code and VASP 6.6.1 (at 600 eV, mostly on its GW or hard potentials, with real-space projectors and from a rough start in RPBE), on a saddle and the minima on its two sides, as rev-vdW-DF2 made them from a learned potential's path. They share the slab of 80 atoms, the k-mesh and the smearing. Both values are without spin, so that they can be compared. rev-vdW-DF2 found no moment at the saddle, though r²SCAN may have a lower, magnetic state. The minima needn't be the lowest states of the reactants and products, and a star marks what is adsorbed. This tests the programs, and says nothing of the functional's own error.", "bonded": {"before": "N to 2 Ru (×2)", "top": "N to 2 Ru (×2); H to 1 Ru", "after": "N to 2 Ru (×2); H to 3 Ru"}, "top_above_the_minimum_before_it_eV": {"our DFT code": 1.038, "VASP": 1.034, "difference": "0.004 eV, 0.4% of their mean size"}, "top_above_the_minimum_after_it_eV": {"our DFT code": 0.796, "VASP": 0.796, "difference": "0.000 eV, 0.0% of their mean size"}, "run_times": ["r²SCAN+rVV10 single point on a slab in our DFT code, with a search for lower electronic states, 3 runs (84 atoms): 190 to 441 s each on 16 vCPUs (AMD EPYC, Intel Xeon)."]}